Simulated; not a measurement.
{"series": "Mg in place of Ta at the dislocations of Ta", "what_changes": "the dislocation", "about": "These values are gathered from the members' own records, and the series may have further members that aren't given here. A pair of members is compared in the methods that have both. The methods disagree on it if two put it in opposite orders, each by more than any stated margin, and it's otherwise too close to tell if one is within that margin. Signs are counted likewise. A percentage is null where the mean size is within the margin. Agreement between methods doesn't show that they're right.", "quantities": [{"quantity": "the binding energy at the best place found, in eV (positive for attraction)", "methods_and_checks": ["Plane-wave PAW DFT, on periodic arrays of dislocations 1 to 4 nm apart. PBEsol relaxed the structures, or RPBE those of Fe, Co and Ni, and the other methods are single points. This kind of calculation narrowly missed its check against measurements. r²SCAN gave 9 of 13 bindings within a factor of 1.5 (median error 18%), while H in Al, N in Fe, O in Ta and Ag in Al were 36 to 70% too weak. Differences between like cases had 13 of 16 signs right, but a median error of 53%, where 50% was allowed. That covers only the hosts Al, Fe, Ni, Cu, Ag, Ta and W."], "members": [{"member": "1/2⟨111⟩ 71° mixed dislocation", "PBEsol": 0.26, "RPBE": 0.26}, {"member": "1/2⟨111⟩ edge dislocation", "PBEsol": 0.37, "r²SCAN": 0.33, "RPBE": 0.34}, {"member": "1/2⟨111⟩ screw dislocation", "PBEsol": 0.12, "r²SCAN": 0.14, "RPBE": 0.14}, {"member": "⟨100⟩ edge dislocation", "PBEsol": 0.71, "r²SCAN": 0.64, "RPBE": 0.65}]}]}